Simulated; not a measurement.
{"property": "segregation of a dopant, solute or vacancy to a planar fault", "host": "RuAl", "host_structure": "B2", "fault": "antiphase boundary on (1 1 0), with a shift of 1/2[1 -1 1]", "guest": "Ge on a site of Al", "series": ["Guests on sites of Al at the antiphase boundary on (1 1 0), with a shift of 1/2[1 -1 1] in B2 RuAl"], "definition": "A segregation energy is that of the cell with the guest at a site, less that with it at the reference, 11.6 Å from the fault's middle. A negative one means that the fault binds the guest. As the clean fault relaxed, its two sides moved 0.6 Å sideways from the ideal structure's.", "method": "r²SCAN, with plane waves and PAW, in a fixed periodic cell of 132 sites, in which the faults lie 23 Å apart and the guest 8.4 Å from its images. The learned potential PET-MAD, which knows no charge, relaxed 15 starts, with the guest or its neighbours pushed off each site. r²SCAN relaxed every atom, from each ideal site, keeping each start's symmetry. The plane waves faded out smoothly about a cutoff of 450 eV, with Gaussian smearing of 0.2 eV, and energies are taken to zero width. It was relaxed on 3×3×1 k-points, and its energy is on 9×8×2. The DFT code's search for lower electronic states ran on each final structure, on the coarser mesh, and included magnetic ones. PBEsol and RPBE repeated the main sites as single points on r²SCAN's structures, at 360 and 360 eV. The structures were scaled by 0.998 for PBEsol and 1.013 for RPBE, which brings the pure host to that functional's own volume. There is no spin–orbit coupling, and no vibration or temperature. Neighbours are listed out to 3.15 Å, or to 1.22 times the nearest one's distance if that is more.", "known_errors": "These segregation energies haven't been checked against measurements. Wider or longer cells, or denser k-meshes, moved the energies of ten substitutional solutes in nonmagnetic elemental metals by 0.005 eV (5%) on average, and at most by 0.02. Larger cells weren't tried in compounds. A search with three times the starts and no symmetry changed one of 13 cases drawn at random, none of them an interstitial, by over 0.01 eV. That was Ni in TiN, by 0.06, which can leave its site in several directions. A metal's expansion is an estimate, corrected by the finer mesh's stress and a guessed stiffness, and can differ by 0.05 Å from its relaxed structure's.", "segregation_energy_on_the_site_nearest_the_fault's_middle_eV": {"r2SCAN": 0.169, "PBEsol": 0.127, "RPBE": 0.087}, "agreement": "The methods agree on the sign. They span 0.082, or 64% of their mean size.", "lowest_site_near_the_fault": {"height_ang": -5.28, "segregation_energy_eV": {"r2SCAN": 0.016, "PBEsol": 0.014, "RPBE": 0.014}}, "sites": [{"height_ang": -1.13, "segregation_energy_eV": {"r2SCAN": 0.169, "PBEsol": 0.127, "RPBE": 0.087}, "r2SCAN": {"without_the_guest": {"neighbours_ang": "2 Ru at 2.525, 2 Ru at 2.578, 2 Ru at 2.598, 1 Ru at 2.761, 2 Al at 2.876, 1 Al at 2.922, 1 Al at 2.974, 2 Al at 2.983"}, "neighbours_ang": "2 Ru at 2.500, 2 Ru at 2.554, 2 Ru at 2.583, 1 Ru at 2.701, 1 Al at 2.904, 1 Al at 2.912, 1 Al at 2.977, 1 Al at 3.006, 2 Al at 3.018", "move_off_the_site_ang": 0.04, "bader_charge_e": 0.14, "segregation_on_the_coarser_mesh_eV": 0.192}}, {"height_ang": -3.19, "segregation_energy_eV": {"r2SCAN": 0.115, "PBEsol": 0.104, "RPBE": 0.095}, "r2SCAN": {"without_the_guest": {"neighbours_ang": "2 Ru at 2.574, 4 Ru at 2.583, 2 Ru at 2.670, 1 Al at 2.922, 1 Al at 2.965, 2 Al at 2.976, 2 Al at 2.983"}, "neighbours_ang": "2 Ru at 2.543, 4 Ru at 2.553, 1 Ru at 2.648, 1 Ru at 2.653, 1 Al at 2.964, 1 Al at 3.012, 2 Al at 3.019, 2 Al at 3.026", "move_off_the_site_ang": 0.0, "segregation_on_the_coarser_mesh_eV": 0.137}}, {"height_ang": -5.28, "segregation_energy_eV": {"r2SCAN": 0.016, "PBEsol": 0.014, "RPBE": 0.014}, "r2SCAN": {"without_the_guest": {"neighbours_ang": "4 Ru at 2.583, 4 Ru at 2.588, 1 Al at 2.965, 2 Al at 2.979, 3 Al at 2.984"}, "neighbours_ang": "3 Ru at 2.551, 3 Ru at 2.555, 2 Ru at 2.568, 1 Al at 3.010, 3 Al at 3.020, 2 Al at 3.026", "move_off_the_site_ang": 0.01, "segregation_on_the_coarser_mesh_eV": 0.034}}, {"height_ang": -9.5, "segregation_energy_eV": {"r2SCAN": -0.008}, "r2SCAN": {"without_the_guest": {"neighbours_ang": "8 Ru at 2.583, 4 Al at 2.983, 2 Al at 2.987"}, "neighbours_ang": "7 Ru at 2.552, 1 Ru at 2.556, 3 Al at 3.023, 2 Al at 3.028, 1 Al at 3.031", "move_off_the_site_ang": 0.0, "segregation_on_the_coarser_mesh_eV": -0.008}}, {"height_ang": -11.61, "role": "the reference", "stands_at_eV": 0.0, "r2SCAN": {"without_the_guest": {"neighbours_ang": "8 Ru at 2.584, 6 Al at 2.982"}, "neighbours_ang": "8 Ru at 2.554, 6 Al at 3.024", "move_off_the_site_ang": 0.0}}], "relaxation_volume_at_the_reference_from_the_cell's_pressure_r2SCAN_ang3": 0.1, "clean_fault_r2SCAN": {"energy_mJ_per_m2": 610, "expansion_along_the_normal_ang": 0.17, "volume_for_each_site_ang3": 13.37}, "perfect_crystal_r2SCAN": {"space_group": "Pm-3m (221)", "unstrained_cell_to_which_the_indices_refer": {"a_ang": 2.983, "b_ang": 2.983, "c_ang": 2.983, "alpha": 90.0, "beta": 90.0, "gamma": 90.0}, "bulk_modulus_at_fixed_shape_and_sites_GPa": 220}, "structures_r2SCAN": {"about": "The atoms are those nearest the guest, in Å from it, with z along the fault's normal.", "cell_ang": [[0.0, 8.438, 0.0], [-8.95, 0.0, 0.0], [-1.492, 0.559, 23.374]], "at_a_height_of_-1.13_ang": ["Ge 0.000 0.000 0.000", "Ru 1.477 -0.020 -2.015", "Ru -1.481 -0.020 -2.017", "Ru -1.476 2.077 0.153", "Ru 1.478 2.079 0.155", "Ru -1.492 -2.104 0.137", "Ru 1.496 -2.103 0.138", "Ru -0.008 -1.517 2.235", "Al 1.496 0.571 2.423", "Al -1.511 0.572 2.423", "Al -0.002 2.112 -2.098", "Al -0.001 -2.154 -2.097", "Al -3.016 0.014 -0.001", "Al 3.018 0.015 0.000", "Ru -0.008 2.698 2.257", "Ru 2.976 -1.531 2.240", "Ru -2.991 -1.531 2.240", "Al -0.001 -0.007 -4.155", "Al 2.979 2.088 -2.068", "Al -2.983 2.087 -2.069", "Al 0.000 -4.209 -0.002", "Al 2.985 -2.128 -2.073", "Al -2.988 -2.128 -2.073", "Ru -0.005 0.599 4.440", "Ru 2.973 2.686 2.243", "Ru -2.989 2.686 2.243", "Al 1.481 -3.648 2.401", "Al -1.496 -3.648 2.400"], "at_the_reference": ["Ge 0.000 0.000 0.000", "Ru -1.471 -0.003 2.084", "Ru 1.471 0.003 -2.084", "Ru 1.473 -2.086 0.001", "Ru 1.473 2.086 0.001", "Ru -1.473 -2.086 -0.001", "Ru -1.473 2.086 -0.001", "Ru 1.477 -0.003 2.084", "Ru -1.477 0.003 -2.084", "Al -0.002 -2.138 -2.136", "Al 0.002 2.138 2.136", "Al 0.002 -2.141 2.137", "Al -0.002 2.141 -2.137", "Al 3.026 0.000 0.000", "Al -3.026 0.000 0.000", "Al 2.978 -2.103 -2.102", "Al -2.978 2.103 2.102", "Al 2.978 2.107 -2.102", "Al -2.978 -2.107 2.102", "Al 2.982 2.103 2.103", "Al -2.982 -2.103 -2.103", "Al 0.003 0.000 4.214", "Al -0.003 0.000 -4.214", "Al 2.982 -2.107 2.103", "Al -2.982 2.107 -2.103", "Al 0.000 4.219 0.000"]}, "run_times": ["r²SCAN relaxation of the perfect crystal, in the DFT code (2 atoms): 15 s on 8 vCPUs (AMD EPYC).", "a search of a boundary's structures on the learned potential PET-MAD (22 atoms): 35 s on 16 vCPUs (Intel Xeon).", "r²SCAN relaxation of a fault, with single points of it and of the perfect crystal, in the DFT code (22 atoms): 581 s on 16 vCPUs (AMD EPYC).", "a search of a guest's sites and forms on the learned potential PET-MAD (132 atoms): 43 s on 16 vCPUs (AMD EPYC).", "r²SCAN runs of the wide cell without a guest, in the DFT code, 2 runs (132 atoms): 318 to 456 s each on 16 vCPUs (AMD EPYC).", "r²SCAN relaxation and single point of a guest at one site, in the DFT code, 5 runs (132 atoms): 945 to 1,469 s each on 16 vCPUs (AMD EPYC, Intel Xeon).", "PBEsol search for the perfect crystal's volume, in the DFT code (2 atoms): 6 s on 8 vCPUs (AMD EPYC).", "PBEsol single points on r²SCAN's structures, in the DFT code, 4 runs (132 atoms): 418 to 577 s each on 16 vCPUs (AMD EPYC).", "RPBE search for the perfect crystal's volume, in the DFT code (2 atoms): 9 s on 8 vCPUs (AMD EPYC).", "RPBE single points on r²SCAN's structures, in the DFT code, 4 runs (132 atoms): 341 to 572 s each on 16 vCPUs (AMD EPYC)."]}